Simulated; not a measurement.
{"what": "the Zr 3d XPS line, atom by atom", "series": ["the Zr 3d line in this stack, by the atom's bonds and depth, with typical atoms of the commonest and the most unlike bondings", "the core lines of amorphous HfO₂ on amorphous Al₂O₃ and of stacks made from the same glass, by the share of Zr among Hf and Zr"], "stack": "amorphous ZrO₂ on amorphous Al₂O₃", "model": "The clean cell has 250 atoms and is 11.0 × 11.0 Å in the plane. It repeats 12 Å of amorphous ZrO₂ and 11 Å of amorphous Al₂O₃, with no vacuum. The periodic stack has 12 Å of amorphous ZrO₂ and 11 Å of amorphous Al₂O₃, with two abrupt interfaces and no hydrogen. Both glasses were melted and quenched together, with walls to keep their cations from mixing, on the learned potential NEP89, and then annealed on the learned potential PET-MAD, while a restraint kept the layers from polarising along the normal. This one was chosen from 8 that r²SCAN relaxed, by their energies, gaps, built-in fields and odd coordinations. It was made with Hf, of which Zr then replaced all. r²SCAN aged it by keeping whichever of 294 local disturbances lowered it, and relaxed its atoms and its period at a fixed area. The glass rearranged a little on that replacement, with atoms moving by up to 1.3 Å. It is one model of many possible local structures.", "method": "XPS binding energies by ΔSCF in VASP 6.6.1, with plane waves to 420 eV and PAW potentials, in the screened hybrid HSE06, the meta-GGA r²SCAN and the GGA PBEsol, each self-consistent. A binding energy is the total energy with one core electron taken from one atom, less the ground state's, with the atoms held. The valence electrons relax about the hole. The hole is spherical and has no spin, and the other core electrons are frozen, so there are no multiplets, spin–orbit splittings, satellites or widths. The structures were relaxed beforehand in our DFT code's HSE06. The runs have the one k-point (¼, ¼, ¼). The electron leaves the cell, and the hole's periodic images are removed by this study's own solution of Komsa and Pasquarello's model, with the layers' calculated optical permittivities. That leaves a lone hole at its nearest interface, with the thick layer on each side going on for ever, and with any layer of under 8.5 Å between them as it is. No layer has free carriers. The PAW files are Al_GW, O and Zr_sv. VASP's warning from BRMIX comes once, as a charged cell's run starts from neutral atoms' densities, and is harmless there. Where mixing didn't settle, a run went on by direct minimisation, and any error from FEXCP is that first try's.", "known_errors": "Against measurements, this study's HSE06 values (r²SCAN's at metals) were off on average by 0.32 eV (28.4%) in 55 shifts of atoms at interfaces or defects (with the right sign in 50 of the 51 of 0.3 eV or more), 0.33 eV (12.1%) in 16 shifts between layers (with the right sign in 16 of the 16 of 0.3 eV or more) and 0.42 eV (42% of a typical shift of 1 eV) in 38 lines counted from another element's or from a metal's Fermi level. Our marks are 25% with nine right signs in ten for each of the first two groups, and 0.5 eV for the third. By those, the first misses. Without GeO₂'s values, whose miss led us to change Ge's PAW file, the first group was 0.29 eV (26.6%) off, and the first misses. 49 more measured values have no calculated one. A measured peak's assignment to a bonding is itself often inferred, and some were measured on another shell, as Ga's and Ge's 3d. As a test of the frozen core, HSE06's shifts between gas molecules were set against all-electron ΔSCF in PySCF: Zr 3d was, in one shift, 0.09 eV (4%) too large. In r²SCAN, a cell of twice the area moved six shifts in three clean stacks by up to 0.04 eV (4% of a shift of 1 eV), and a 4 × 4 mesh of k-points by up to 0.01. A shift between two layers includes this model's interface dipole. Its error can only be judged from the band offsets, which have the functional's own error too.", "conventions": "A shift is positive where the binding energy is higher, and counts from a layer's mean line in the clean stack: Zr 3d from that of the amorphous ZrO₂. A mean line is that of the layer's regular inner atoms, with their mean initial state and the mean screening of up to three of them. A shift's initial-state part is that of the core's Kohn–Sham level in the ground state, and its final-state part is the rest, which comes from how the hole is screened. Each binding energy is calculated as a difference from the same line in a gas. A shift uses no measured value. The valence edge of amorphous ZrO₂ is its bulk's, at the layer's middle in the clean stack, in each functional's own bands, and a crystal's includes spin–orbit coupling. Its distance from this cell's last filled level is our DFT code's, with r²SCAN's for PBEsol. A measurement from the Fermi level is higher by that level's height over the edge. An IAO charge is an atom's charge in our DFT code's intrinsic atomic orbitals, in HSE06, without the hole. Atoms keep their numbers in the clean stack. A depth counts from the plane that divides two layers, which an interface's own atoms can lie on either side of. Interface 1 is amorphous ZrO₂ under amorphous Al₂O₃. Interface 2 is amorphous ZrO₂ over amorphous Al₂O₃.", "mean_lines": [{"line": "Zr 3d", "layer": "amorphous ZrO₂", "inner_atoms": 21, "of_which_a_hole_counts_in_the_mean": 3, "shift_eV": "the zero", "Zr 3d binding energy from the valence edge of amorphous ZrO₂, less that of gaseous ZrF₄ from the vacuum, eV": {"HSE06": -11.94, "r²SCAN": -11.14, "PBEsol": -10.84}, "standard_deviation_of_their_initial_state_shifts_in_PBEsol_eV": 0.17, "slope_of_the_layer's_initial_state_shifts_along_z_in_PBEsol_eV_per_nm": -0.05, "part of the line that is screening by the other layers, in the continuum model, eV": 0.04}], "atoms_with_a_hole": [{"atom": "Zr26", "place": "6.0 Å into the amorphous ZrO₂ from interface 1", "bonds_angstrom": {"O111": 1.967, "O246": 2.074, "O56": 2.113, "O249": 2.132, "O104": 2.188, "O54": 2.25}, "iao_charge": 1.6, "Zr 3d shift, eV": {"HSE06": -0.15, "r²SCAN": -0.14, "PBEsol": -0.14}, "parts_of_PBEsol's_shift_eV": {"initial_state": -0.16, "final_state": 0.02}}, {"atom": "Zr4", "place": "4.7 Å into the amorphous ZrO₂ from interface 1", "bonds_angstrom": {"O77": 2.049, "O41": 2.086, "O54": 2.11, "O250": 2.132, "O246": 2.212, "O53": 2.306, "O114": 2.392}, "iao_charge": 1.61, "Zr 3d shift, eV": {"HSE06": 0.17, "r²SCAN": 0.18, "PBEsol": 0.17}, "parts_of_PBEsol's_shift_eV": {"initial_state": 0.17, "final_state": 0.0}}, {"atom": "Zr27", "place": "2.3 Å into the amorphous ZrO₂ from interface 1", "bonds_angstrom": {"O215": 2.056, "O53": 2.091, "O103": 2.097, "O110": 2.214, "O117": 2.217, "O93": 2.356, "O192": 2.508, "O44": 2.573}, "iao_charge": 1.65, "Zr 3d shift, eV": {"HSE06": 0.39, "r²SCAN": 0.38, "PBEsol": 0.34}, "parts_of_PBEsol's_shift_eV": {"initial_state": 0.36, "final_state": -0.02}}, {"atom": "Zr38", "place": "0.4 Å into the amorphous ZrO₂ from interface 2", "bonds_angstrom": {"O202": 2.02, "O219": 2.051, "O214": 2.07, "O86": 2.168, "O189": 2.257, "O120": 2.418, "O46": 2.428}, "iao_charge": 1.65, "Zr 3d shift, eV": {"HSE06": 0.41, "r²SCAN": 0.4, "PBEsol": 0.37}, "parts_of_PBEsol's_shift_eV": {"initial_state": 0.26, "final_state": 0.11}}, {"atom": "Zr18", "place": "1.1 Å into the amorphous ZrO₂ from interface 2", "bonds_angstrom": {"O113": 1.97, "O193": 2.072, "O204": 2.082, "O207": 2.104, "O109": 2.136, "O46": 2.142}, "iao_charge": 1.62, "Zr 3d shift, eV": {"HSE06": -0.11, "r²SCAN": -0.11, "PBEsol": -0.11}, "parts_of_PBEsol's_shift_eV": {"initial_state": -0.32, "final_state": 0.21}}, {"atom": "Zr6", "place": "6.0 Å into the amorphous ZrO₂ from interface 2", "bonds_angstrom": {"O90": 2.083, "O57": 2.102, "O194": 2.109, "O77": 2.13, "O213": 2.139, "O43": 2.241, "O234": 2.4}, "iao_charge": 1.59, "Zr 3d shift, eV": {"HSE06": -0.08, "r²SCAN": -0.05, "PBEsol": -0.05}, "parts_of_PBEsol's_shift_eV": {"initial_state": -0.03, "final_state": -0.02}}], "agreement_of_the_functionals_on_those_shifts": {"margin": 0.1, "all methods": {"on_each_atom's_sign": {"agree": 5, "disagree": 0, "too_close_to_tell": 1}, "on_each_pair's_order": {"agree": 11, "disagree": 0, "too_close_to_tell": 4}}, "r²SCAN against HSE06": {"on_each_atom's_sign": {"agree": 5, "disagree": 0, "too_close_to_tell": 1}, "on_each_pair's_order": {"agree": 11, "disagree": 0, "too_close_to_tell": 4}, "mean_difference": 0.005, "mean_absolute_difference_as_percent_of_the_mean_size": 5.3, "mean_absolute_difference_in_changes_between_atoms_as_percent_of_their_mean_size": 5.9}, "PBEsol against HSE06": {"on_each_atom's_sign": {"agree": 5, "disagree": 0, "too_close_to_tell": 1}, "on_each_pair's_order": {"agree": 11, "disagree": 0, "too_close_to_tell": 4}, "mean_difference": -0.00833, "mean_absolute_difference_as_percent_of_the_mean_size": 9.9, "mean_absolute_difference_in_changes_between_atoms_as_percent_of_their_mean_size": 12.1}}, "PBEsol's initial-state shifts of all the Zr atoms, with no hole": [{"layer": "amorphous ZrO₂", "bonded_to": "five O", "atoms": 2, "mean_eV": -0.29, "range_eV": [-0.33, -0.24]}, {"layer": "amorphous ZrO₂", "bonded_to": "six O", "atoms": 15, "mean_eV": -0.1, "range_eV": [-0.35, 0.06]}, {"layer": "amorphous ZrO₂", "bonded_to": "seven O", "atoms": 20, "mean_eV": 0.12, "range_eV": [-0.17, 0.79]}, {"layer": "amorphous ZrO₂", "bonded_to": "eight O", "atoms": 3, "mean_eV": 0.22, "range_eV": [0.07, 0.36]}], "median minutes for one hole on 32 CPUs, with each functional starting from the last one's orbitals": {"PBEsol": 2.9, "r²SCAN": 3.5, "HSE06": 25.9}, "run_times": ["single points of the ground state in VASP, in PBEsol, then r²SCAN, then HSE06 (250 atoms): 2,434 s on 32 vCPUs (AMD EPYC).", "single points with a core hole in VASP, in PBEsol, then r²SCAN, then HSE06, 6 runs (250 atoms): 1,210 to 2,885 s each on 32 vCPUs (AMD EPYC, Intel Xeon)."]}